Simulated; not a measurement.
{"reaction": "CoH(PF3)4 + O → Co(PF3)4 + OH", "what": "Abstraction in the gas: O takes H from Co.", "about": "One reaction of two uncharged molecules in the gas. The first is a precursor for atomic layer or chemical vapour deposition, a fragment of one or the product of its earlier exchanges, and the other a co-reactant, etchant, by-product or radical that it may meet. Such reactions run where doses overlap, and are only analogues of those on a surface. The reaction was listed by rule, so the same pair may react faster in another way, and its molecules may never have been made. Each is taken as a monomer, though some, such as BH3 and many of Al's, dimerise. Formulas show which atoms are joined, and no multiple bonds.", "method": {"program": "PySCF 2.15.1, in Gaussian basis sets with density fitting. Elements beyond Kr have scalar-relativistic core potentials, and lighter ones no relativity.", "search": "The learned potential OrbMol-v2 searched each molecule's shapes, conformers and spins. It sought the path from random guesses with the bonds half made, and by drawing the free molecules together, and followed each saddle down on both sides. Isomers of one complex are taken to interconvert freely.", "structures": "The lowest few forms of each molecule and the lowest path's saddles were relaxed in ωB97X-D3(BJ), in def2-TZVP with def2-SVP on C and H. So were that path's intermediates, and the reactants' complex and the deepest one where the potential binds them by over 34 kJ/mol, in one whole spin. That functional also gave the harmonic vibrations (by finite differences), the dipoles, the Mayer bond orders and the Hirshfeld charges, whose free atoms are spherical, spin-restricted Hartree–Fock ones.", "energies": "Single points on those structures in def2-TZVPD, with no counterpoise correction. ωB97M-V is the main method, and each molecule has the spin that is lowest in it. Open shells are unrestricted, and so is a singlet saddle, pair's complex or molecule with a partly filled d shell, where ωB97X-D3(BJ) finds that lower. Those states were tested for stability only in that functional, from which the others start. The d⁰ molecules of Cr, Ru and Os were tested too, unless a doubt says otherwise, but are taken as open shells only where all four functionals prefer that by 8 kJ/mol or more, since exact exchange favours it. Other singlet molecules are restricted and untested. r²SCAN has no exact exchange, and usually puts barriers too low. Spin–orbit coupling is left out, but for the levels of free O, OH and halogen atoms, which are from separate first-order PBE0 runs in our DFT code.", "thermal_terms": "Ideal gases at 1 bar, of rigid rotors with unscaled harmonic vibrations, each in one conformer. The entropy of modes under about 100 cm⁻¹ is damped by Grimme's formula. All the methods share these terms."}, "known_errors": ["Against measurements on small molecules, ωB97M-V missed three of our five marks. Its reaction enthalpies are off by 7 kJ/mol on average (8%) in 27 cases with no transition metal, which passed, and by 20 (24%) in 14 with one, which missed. Its 16 rates of abstraction are off threefold on average, which passed. Its 12 other rates are off twentyfold, and their changes between like cases by 106%, which missed. The worst are its only two of transition metals: Ti(NMe2)4 with NH3 is ten million times too slow, for no known reason, and Fe(CO)4 with H2, which changes spin, 20,000 times too fast. Its 20 activation energies are off by 7 kJ/mol (42%), which missed. In that order CCSD(T), which lacks that Ti case, is off by 6%, 16%, elevenfold, eightfold and 21%. Four more cases have no calculated rate. Nearly all the rates are of silanes and germanes, and none is of Mo, W, Ru, Rh or Ir, nor of an exchange between centres, a silylation, an addition to an oxo or a transfer of O.", "In 47 random cases with a rate, most of them small, a separate search from other random starts gave one over ten times higher in 1 (2%), by 300,000 times, and over ten times lower in 2.", "DFT refines only the potential's lowest saddle for a stage, unless that fails. "], "molecules": {"CoH(PF3)4": {"spin": "singlet", "reacting_bonds": ["Co–H 1.48 Å, order 0.64"], "charges_e": ["Co -0.29"], "dipole_D": 0.28, "symmetry_number": 3}, "O": {"spin": "triplet", "dipole_D": 0.0, "symmetry_number": 1}, "Co(PF3)4": {"spin": "doublet", "charges_e": ["Co -0.24"], "dipole_D": 0.35, "symmetry_number": 3}, "OH": {"spin": "doublet", "reacting_bonds": ["O–H 0.98 Å, order 0.99"], "charges_e": ["O -0.17"], "dipole_D": 1.75, "symmetry_number": 1}}, "reaction_enthalpy_at_298_K_kJ_mol": {"ωB97M-V": -149.0, "PW6B95-D3(BJ)": -154.3, "PBE0-D3(BJ)": -150.1, "r²SCAN-D4": -137.1, "range": "17.2 kJ/mol, 12% of their mean size", "signs": "agree"}, "of_which_zero_point_kJ_mol": -2.0, "reaction_entropy_at_298_K_J_mol_K": 45.0, "ωB97M-V_reaction_free_energy_at_1_bar_kJ_mol": {"100 °C": -165.6, "200 °C": -169.8, "300 °C": -173.9, "400 °C": -177.9}, "paths": [{"whole_spin": "triplet", "tries": 128, "path": "The lowest found, which DFT didn't confirm whole, so it has no rate. A lower one may exist.", "stages": [{"no_saddle_in_DFT": "The potential has one between the reactants' complex and the products' complex. Its run crashed, or ran out of time or memory."}]}], "run_times": ["search over shapes, conformers and spins, with the learned potential OrbMol-v2, 3 runs (2 to 18 atoms): 9 to 55 s each on 4 vCPUs (AMD EPYC, Intel Xeon).", "ωB97X-D3(BJ) relaxations and vibrations, and single points in four functionals, in PySCF, 2 runs (17 to 18 atoms): 4,835 to 12,081 s each on 32 vCPUs (AMD EPYC).", "ωB97X-D3(BJ) relaxations and vibrations, and single points in four functionals, in PySCF, 2 runs (1 to 2 atoms): 5 to 7 s each on 4 vCPUs (AMD EPYC).", "search for a reaction's path, with the learned potential OrbMol-v2, 2 runs (19 atoms): 244 to 288 s each on 16 vCPUs (Intel Xeon).", "a saddle search in PySCF, with no result as it passed its time limit: 60,004 s on 32 vCPUs (AMD EPYC).", "a saddle search in PySCF, with no result as it passed its time limit: 60,004 s on 60 vCPUs (AMD EPYC).", "ωB97X-D3(BJ) relaxation of a complex, in PySCF, 2 runs (19 atoms): 13,518 to 24,408 s each on 32 vCPUs (AMD EPYC, Intel Xeon)."]}